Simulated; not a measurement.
{"property": "how strain changes a point defect's energies", "host": "4H-SiC", "formula": "SiC", "defect": "Be on a site of Si paired with an interstitial H", "symbol": "Be_Si–H_i", "method": "Plane-wave PAW DFT, in a supercell of 400 sites with one k-point at Γ, Gaussian smearing of 0.01 eV and no symmetry, at 0 K and without vibrations, dispersion or spin–orbit coupling. Each charge starts from its own lowest site, structure and spin, which a search of many sites, rebonded shapes and random moves had found in r²SCAN and HSE06, without strain and with an older build. HSE06 relaxed the atoms to 0.005 eV/Å without strain, and to 0.01 at each strain of the series. DD-r²SCAN and r²SCAN each moved the atoms again, without strain. Each method has its own lattice and elastic constants, and its cutoff's middle is 510 eV in HSE06, 570 eV in DD-r²SCAN and 570 eV in r²SCAN. DD-r²SCAN is a dielectric-dependent global hybrid on r²SCAN, whose 15.1% of exact exchange is the inverse of r²SCAN's optical permittivity. G₀W₀ gives only the slope of the host's gap, on r²SCAN's orbitals and lattice and among 6×6×2 k-points. Each relaxed cell was searched for lower electronic states, with an open shell's net spin held. A strained one starts from the unstrained structure and magnetic order, so another form may come lower under strain. Dipoles come from the stress less the perfect supercell's, averaged over the defect's own symmetry. Charged formation energies have Kumagai and Oba's correction, with r²SCAN's static permittivity and its slope in the strain. Their dipoles take the band edge's own slope, in place of the program's estimated offset.", "known_error": "Against measurements, and as a share of their mean size, HSE06 missed the volumes of 12 dopants in Si, Ge, GaAs and diamond by 20% on average, the pressure shifts of 16 levels in Si, Ge, GaAs and InP by 19%, and the traceless dipoles of 6 defects in Si and diamond by 26%, with every clear sign right. Most of those levels' shifts are largely the band's own. No other host was checked, and so no oxide or nitride.", "definitions": "Strain and stress are positive in tension. The conventional cell's a lies along x and its b in the plane of x and y, and tensors are listed as xx, yy, zz, yz, xz and xy. The elastic dipole is minus the formation energy's slope in the strain, with the atoms' chemical potentials fixed. The relaxation volume is that energy's slope in the pressure, where 1 Å³ is 6.24 meV/GPa. It's the crystal's change of volume at a fixed number of sites. An atom's listed neighbours are only its nearest, and may leave out bonds that are over about a tenth longer. A charged defect's values depend on where its electrons go, and have the Fermi level tied to the valence band's top unless they name the conduction band. Where a strain splits either edge, dipoles and slopes take its mean, while the series takes the highest valence state and the lowest conduction one. Under biaxial strain the crystal is a film on the named plane with a free face, and under uniaxial stress a bar along the named direction with free sides, both by linear elasticity. Slopes are for the printed orientation under each equivalent plane or direction. The series takes at each sign the one that lowers the energy most, as if the defect could turn. Each charge is oriented and turned by itself, so the difference of two charges' printed slopes needn't be a level's. The values hold only for the printed form and its copies under the host's symmetry. Any form on an unlike site or along an unlike bond (basal instead of along c, or the reverse) wasn't strained, though it can lie close in energy and have slopes of the other sign.", "notes": [], "host_crystal": {"space_group": "P6_3mc", "a_b_c_Å": {"HSE06": [3.073, 3.073, 10.056], "DD-r²SCAN": [3.069, 3.069, 10.048], "r²SCAN": [3.078, 3.078, 10.077]}, "volume_per_atom_Å3": {"HSE06": 10.28, "DD-r²SCAN": 10.25, "r²SCAN": 10.33}, "bulk_modulus_GPa": {"HSE06": 232, "DD-r²SCAN": 235, "r²SCAN": 227}, "elastic_constants_in_HSE06_GPa": {"C11": 528, "C12": 115, "C13": 57, "C33": 577, "C44": 171, "C66": 207}, "band_gap_eV": {"HSE06": 3.15, "DD-r²SCAN": 3.51, "r²SCAN": 2.61}, "gap_under_pressure_meV_per_GPa": {"HSE06": 2.3, "DD-r²SCAN": 3.0, "r²SCAN": 2.3, "G₀W₀": 4.4}, "dipole_to_add_per_unit_charge_for_the_conduction_band_in_HSE06_eV": [-2.6, -2.6, 6.8, 0.0, 0.0, 0.0]}, "states": [{"charge": 0, "net_spin_μB": 1, "structure_in_HSE06": {"point_group_within_0.04_Å": "m", "in_words": "One H lies between the sites, with 1 C at 1.08 Å. One Be has 1 H at 1.66 Å, 2 C at 1.75 Å and 1 C at 1.96 Å, and lies 0.64 Å from a site of Si, which in the perfect crystal has 4 neighbours at a mean 1.88 Å. The largest moments, in μB, are 0.29 on C.", "nearest_atoms_Å": ["H 0.00 -0.10 0.82", "Be 0.00 0.10 -0.82", "C 0.00 -0.04 1.90", "C 1.57 0.86 -0.87", "C -1.57 0.86 -0.87", "C 0.00 -1.87 -0.88"]}, "Bader_charges_and_volumes_in_HSE06": "H -0.09 e and 3.7 Å³; Be +1.66 e and 1.8 Å³; the perfect host's C -2.87 e and 16.3 Å³; the perfect host's Si +2.87 e and 4.3 Å³", "elastic_dipole_eV": {"HSE06": [3.6, -2.7, 11.9, -0.5, 0.0, 0.0], "DD-r²SCAN": [3.7, -2.3, 12.0, -0.7, 0.0, 0.0], "r²SCAN": [3.4, -4.5, 12.4, 0.2, 0.0, 0.0]}, "relaxation_volume_Å3": {"HSE06": 3.0, "DD-r²SCAN": 3.1, "r²SCAN": 2.7}, "slopes_of_the_formation_energy": {"meV_per_%_of_biaxial_strain": {"(0 0 1)": {"HSE06": 15, "DD-r²SCAN": 8, "r²SCAN": 34}}, "meV_per_%_of_strain_under_uniaxial_stress": {"[1 0 0]": {"HSE06": -32, "DD-r²SCAN": -33, "r²SCAN": -34}, "[1 1 0], [0 1 0]": {"HSE06": 25, "DD-r²SCAN": 21, "r²SCAN": 37}}}}, {"charge": -1, "net_spin_μB": 0, "structure_in_HSE06": {"point_group_within_0.1_Å": "3m", "in_words": "One Be has 1 H at 1.57 Å and 3 C at 1.79 Å, and lies 0.52 Å from a site of Si, which in the perfect crystal has 4 neighbours at a mean 1.89 Å. One H lies between the sites, with 1 C at 1.07 Å.", "nearest_atoms_Å": ["Be 0.00 0.00 -0.79", "H 0.00 0.00 0.79", "C 0.00 0.00 1.86", "C 1.54 0.89 -0.94", "C 0.00 -1.78 -0.94", "C -1.54 0.89 -0.94"]}, "Bader_charges_and_volumes_in_HSE06": "Be +1.65 e and 1.8 Å³; H -0.12 e and 3.7 Å³", "elastic_dipole_eV": {"HSE06": [-0.6, -0.6, 13.3, 0.0, 0.0, 0.0], "DD-r²SCAN": [-0.5, -0.5, 13.6, 0.0, 0.0, 0.0], "r²SCAN": [-0.8, -0.8, 13.2, 0.0, 0.0, 0.0]}, "relaxation_volume_Å3": {"HSE06": 2.8, "DD-r²SCAN": 2.9, "r²SCAN": 2.8}, "relaxation_volume_with_the_Fermi_level_at_the_conduction_band_Å3": {"HSE06": 2.4, "DD-r²SCAN": 2.4, "r²SCAN": 2.4}, "slopes_of_the_formation_energy": {"meV_per_%_of_biaxial_strain": {"(0 0 1)": {"HSE06": 39, "DD-r²SCAN": 35, "r²SCAN": 38}}, "meV_per_%_of_strain_under_uniaxial_stress": {"[1 0 0], [1 1 0], [0 1 0]": {"HSE06": 16, "DD-r²SCAN": 14, "r²SCAN": 15}}}}], "levels": [{"transition": "(0/-1)", "notes": ["These charges' lowest forms are different centres, on unlike sites. So this level and its shifts hold only if the defect can move from one to the other."], "above_the_valence_band_eV": {"HSE06": 0.32, "DD-r²SCAN": 0.47, "r²SCAN": 0.19}, "growth_of_its_distance_from_the_valence_band_meV_per_GPa": {"HSE06": -1, "DD-r²SCAN": -1, "r²SCAN": 1}, "growth_of_its_distance_from_the_conduction_band_meV_per_GPa": {"HSE06": 3, "DD-r²SCAN": 4, "r²SCAN": 2}}], "agreement_of_the_methods": "Each of the defect's volumes and slopes has 3 methods. Of the 9 that aren't close to zero, they agree on every sign, and their range is a median 10% of the largest size.", "series_in_HSE06": {"hydrostatic_pressure": {"volume_change_%": [-1.5, 0.0, 1.5], "pressure_GPa": [3.6, 0.0, -3.38], "band_gap_eV": [3.153, 3.146, 3.138], "charge_0": {"change_in_formation_energy_meV": [63, 0, -66], "mean_distance_from_H_to_its_1_nearest_C_Å": [1.074, 1.076, 1.078], "mean_distance_from_Be_to_its_1_nearest_H_Å": [1.642, 1.658, 1.674]}, "charge_-1": {"change_in_formation_energy_meV": [59, 0, -63], "mean_distance_from_Be_to_its_1_nearest_H_Å": [1.554, 1.57, 1.587], "mean_distance_from_H_to_its_1_nearest_C_Å": [1.071, 1.074, 1.076]}, "(0/-1)_between_different_centres_above_the_valence_band_eV": [0.317, 0.32, 0.324]}, "biaxial_strain_on_(0 0 1)": {"strain_%": [-2.0, -1.0, 0.0, 1.0, 2.0], "stress_GPa": [-13.7, -6.58, 0.0, 6.06, 11.62], "volume_change_per_unit_strain": 1.8, "band_gap_eV": [2.986, 3.073, 3.146, 3.145, 3.042], "rise_of_the_valence_top_beyond_its_mean_slope_meV": [13, 3, 0, 64, 161], "charge_0": {"change_in_formation_energy_meV": [-69, -25, 0, 4, -14], "mean_distance_from_H_to_its_1_nearest_C_Å": [1.074, 1.075, 1.076, 1.078, 1.08], "mean_distance_from_Be_to_its_1_nearest_H_Å": [1.637, 1.647, 1.658, 1.668, 1.674]}, "charge_-1": {"change_in_formation_energy_meV": [-106, -46, 0, -28, -96], "mean_distance_from_Be_to_its_1_nearest_H_Å": [1.576, 1.574, 1.57, 1.567, 1.563], "mean_distance_from_H_to_its_1_nearest_C_Å": [1.073, 1.073, 1.074, 1.074, 1.074]}, "(0/-1)_between_different_centres_above_the_valence_band_eV": [0.283, 0.299, 0.32, 0.288, 0.239]}, "uniaxial_stress_along_[1 0 0]_unless_another_is_named": {"strain_%": [-1.0, 0.0, 1.0], "stress_GPa": [-5.12, 0.0, 4.87], "volume_change_per_unit_strain": 0.71, "band_gap_eV": [3.04, 3.146, 3.069], "rise_of_the_valence_top_beyond_its_mean_slope_meV": [55, 0, 50], "charge_0": {"direction": ["[1 1 0]", null, "[1 0 0]"], "change_in_formation_energy_meV": [-47, 0, -33], "mean_distance_from_H_to_its_1_nearest_C_Å": [1.075, 1.076, 1.077], "mean_distance_from_Be_to_its_1_nearest_H_Å": [1.646, 1.658, 1.66]}, "charge_-1": {"change_in_formation_energy_meV": [-72, 0, -37], "mean_distance_from_Be_to_its_1_nearest_H_Å": [1.572, 1.57, 1.57], "mean_distance_from_H_to_its_1_nearest_C_Å": [1.074, 1.074, 1.074]}, "(0/-1)_between_different_centres_above_the_valence_band_eV": [0.295, 0.32, 0.317]}}, "run_times": ["HSE06 relaxation and search for lower states of the perfect supercell, in the DFT code (400 atoms): 40 s on one H200.", "HSE06 relaxation and search for lower states, in the DFT code, 2 runs (401 atoms): 44 to 45 s each on one H100.", "HSE06 relaxations and searches for lower states under strain of the perfect supercell, in the DFT code, 2 runs (400 atoms): 72 to 78 s each on one H200.", "HSE06 relaxations and searches for lower states under strain of the perfect supercell, in the DFT code, 2 runs (400 atoms): 73 to 140 s each on one H100.", "HSE06 relaxations and searches for lower states under strain, in the DFT code, 2 runs (401 atoms): 283 to 345 s each on one H100.", "DD-r²SCAN relaxation and search for lower states of the perfect supercell, in the DFT code (400 atoms): 55 s on one H200.", "DD-r²SCAN relaxation and search for lower states, in the DFT code, 2 runs (401 atoms): 62 to 64 s each on one H100.", "r²SCAN relaxation and search for lower states of the perfect supercell, in the DFT code (400 atoms): 135 s on 16 vCPUs (AMD EPYC).", "r²SCAN relaxation and search for lower states, in the DFT code, 2 runs (401 atoms): 244 to 465 s each on 16 vCPUs (AMD EPYC 9755, Intel Xeon 6975P-C)."]}